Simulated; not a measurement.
{"formula": "MgNiAl9", "space_group": "P6_3/mmc", "property": "plasma frequency and Fermi velocity", "method": {"name": "r²SCAN", "program": "The DFT code and BoltzTraP2 26.3.1", "known_error": "In our tests on 28 metals, its plasma frequencies missed the measured ones by 13% in the median and were mostly too high, most of all in the magnets Fe and FeSn, at 1.7 and 2.6 times the measured."}, "notes": ["BoltzTraP2 interpolated the bands from 324 irreducible k-points. The sums over the Fermi surface are at 300 K, without spin–orbit coupling. The plasma frequency is Drude's, unscreened. All electrons are taken to have one mean free path λ, which isn't calculated. Correlations that make electrons heavier are left out."], "values": {"plasma_frequency_eV": 5.16, "rms_fermi_velocity_1e5_m_per_s": 7.63, "resistivity_times_mean_free_path_1e-16_ohm_m2": 15.1, "lowest_plasma_frequency_eV": 5.04, "highest_plasma_frequency_eV": 5.39, "resistivity_times_mean_free_path_along_best_axis_1e-16_ohm_m2": 14.1, "resistivity_times_mean_free_path_along_worst_axis_1e-16_ohm_m2": 15.6}, "structure": {"cell": {"a": 7.5, "c": 7.73}, "sites": [["Mg", "2b", 0, 0, 0.25], ["Ni", "2c", "1/3", "2/3", 0.25], ["Al", "6h", 0.5264, 0.0528, 0.25], ["Al", "12k", 0.2044, 0.4088, 0.0243]], "relaxed_in": "r²SCAN", "starting_structure": "a guess, made by putting other elements into another crystal's structure, and relaxing or resizing it with learned potentials"}, "ground_state": {"method": "r²SCAN", "program": "dft", "energy_above_hull_meV_per_atom": 48, "magnetic_order": "none"}, "notes_on_the_results": {"notes": ["The plasma frequency is 5.04 eV in the ab plane and 5.39 along c, with a root mean square of 5.16. On their own k-mesh, these sums have 0.30 states per eV and atom at the Fermi level.", "The resistivity times λ is 15.6 × 10⁻¹⁶ Ω m² in the ab plane and 14.1 along c, with a harmonic mean of 15.1."]}, "run_times": {"this_property": ["r²SCAN single point with band energies, 7 runs (22 atoms, 135 k-points): from 9 s (bands at 32 k-points) to 22 s (bands at 320 k-points) on 16 vCPUs (AMD EPYC), summing to 1.9 min.", "BoltzTraP2, band interpolation and Boltzmann transport, 4 runs (22 atoms, 11 bands): from 8 s (32 irreducible k-points) to 15 s (324 irreducible k-points) on 4 vCPUs (AMD EPYC), summing to 45 s.", "Together these used 34 vCPU-minutes."]}}